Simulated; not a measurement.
{"title": "An anion takes a neighbour's proton and leaves (the surface: bare tetragonal W₂N(001), of the β-Mo₂N type; the earlier steps: 3 × HF; the atom: NH₂)", "sort": "an anion takes a neighbour's proton and leaves", "series": [{"series": "An anion takes a neighbour's proton and leaves (the earlier steps: 3 × HF)", "what_changes": "the surface and its site", "here": "bare tetragonal W₂N(001), of the β-Mo₂N type; NH₂"}], "method": "The structures were to be converged with r²SCAN+rVV10 on a slab, in the DFT code, after any search for them with a learned potential.", "no_result": "An earlier step's product didn't relax, or didn't hold together, in DFT. ", "run_times": ["search for the lowest product with the learned potential PET-MAD and D3(BJ), 3 runs (98 to 102 atoms): 221 to 387 s each on 16 vCPUs (AMD EPYC).", "r²SCAN+rVV10 relaxation, with the learned potential PET-MAD choosing the steps (96 atoms): 445 s on 16 vCPUs (Intel Xeon).", "r²SCAN+rVV10 single point, with a search for lower electronic states (96 atoms): 4,764 s on 16 vCPUs (Intel Xeon 6975P-C).", "r²SCAN+rVV10 relaxation of a molecule in the DFT code, with the learned potential PET-MAD choosing the steps (2 atoms): 11 s on 8 vCPUs (AMD EPYC).", "r²SCAN+rVV10 single point of a molecule in the DFT code, with a search for lower electronic states (2 atoms): 17 s on 8 vCPUs (AMD EPYC).", "r²SCAN+rVV10 relaxation, with the learned potential PET-MAD choosing the steps, 7 runs (98 to 102 atoms): 1,065 to 7,507 s each on 32 vCPUs (AMD EPYC, AMD EPYC 9755, Intel Xeon).", "r²SCAN+rVV10 single point, with a search for lower electronic states, 7 runs (98 to 102 atoms): 928 to 4,852 s each on 32 vCPUs (AMD EPYC, Intel Xeon)."]}